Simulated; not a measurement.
{"material": "Mg2Rh", "structure_type": "space group I4/mmm", "space_group": "I4/mmm (139)", "method": "Plane-wave PAW DFT, on a perfect, fully ordered crystal. r²SCAN, PBEsol and RPBE each relaxed it at 0 K within its space group, and searched its primitive cell for a lower electronic or magnetic state. Each keeps its own lattice. The main method is r²SCAN, whose lattice and moments any further method takes, with no such search. Spin–orbit coupling is left out unless it's named. The values are thermal means at 295 K over the interpolated bands' Fermi surface, of both spins. ρλ is the resistivity times the mean free path if every state has the same path, and at equal specularity and reflection a lower one usually means that walls and grain boundaries cost less. Its mean is that of the mean conductivity. The ballistic conductance is per area of the named plane. Sheets are counted in the double-zone scheme where the space group sticks bands together. These values have no lab check of their own.", "conventional_cell_by_method": {"r²SCAN": {"a_A": 3.1839, "c_A": 9.9884}, "PBEsol": {"a_A": 3.1671, "c_A": 10.0475}, "RPBE": {"a_A": 3.2326, "c_A": 10.288}}, "primitive_cell_in_r²SCAN": {"vectors_A": [[-1.5919, 1.5919, 4.9942], [1.5919, -1.5919, 4.9942], [1.5919, 1.5919, -4.9942]], "fractional_sites": [["Mg", 0.3563, 0.3563, 0.0], ["Mg", 0.6437, 0.6437, 0.0], ["Rh", 0.0, 0.0, 0.0]]}, "by_method": {"r²SCAN": {"rho_lambda_1e-16_ohm_m2": {"along a": 14.9, "along c": 10.7, "mean": 13.2}, "ballistic_conductance_1e15_S_m2": {"(001)": 0.643, "(100)": 0.56, "(110)": 0.494, "(101)": 0.552, "(111)": 0.514, "mean over all planes": 0.57}, "area_of_both_spins_per_A2": 23.2, "mean_speed_1e5_m_s": 8.32, "states_per_eV_and_atom": 0.301}, "PBEsol": {"rho_lambda_1e-16_ohm_m2": {"along a": 14.5, "along c": 10.8, "mean": 13.0}, "ballistic_conductance_1e15_S_m2": {"(001)": 0.642, "(100)": 0.57, "(110)": 0.504, "(101)": 0.561, "(111)": 0.524, "mean over all planes": 0.576}, "area_of_both_spins_per_A2": 23.5, "mean_speed_1e5_m_s": 7.84, "states_per_eV_and_atom": 0.321}, "RPBE": {"rho_lambda_1e-16_ohm_m2": {"along a": 15.0, "along c": 11.2, "mean": 13.5}, "ballistic_conductance_1e15_S_m2": {"(001)": 0.617, "(100)": 0.55, "(110)": 0.486, "(101)": 0.54, "(111)": 0.505, "mean over all planes": 0.555}, "area_of_both_spins_per_A2": 22.6, "mean_speed_1e5_m_s": 7.67, "states_per_eV_and_atom": 0.339}, "r²SCAN with spin–orbit coupling": {"rho_lambda_1e-16_ohm_m2": {"along a": 15.0, "along c": 10.7, "mean": 13.2}, "ballistic_conductance_1e15_S_m2": {"(001)": 0.64, "(100)": 0.557, "(110)": 0.489, "(101)": 0.549, "(111)": 0.509, "mean over all planes": 0.567}, "area_of_both_spins_per_A2": 23.1, "mean_speed_1e5_m_s": 8.25, "states_per_eV_and_atom": 0.302}, "LAK": {"rho_lambda_1e-16_ohm_m2": {"along a": 15.2, "along c": 10.6, "mean": 13.2}, "ballistic_conductance_1e15_S_m2": {"(001)": 0.65, "(100)": 0.554, "(110)": 0.486, "(101)": 0.547, "(111)": 0.506, "mean over all planes": 0.567}, "area_of_both_spins_per_A2": 23.1, "mean_speed_1e5_m_s": 8.44, "states_per_eV_and_atom": 0.295}, "TASK": {"rho_lambda_1e-16_ohm_m2": {"along a": 14.5, "along c": 10.7, "mean": 12.9}, "ballistic_conductance_1e15_S_m2": {"(001)": 0.643, "(100)": 0.569, "(110)": 0.507, "(101)": 0.563, "(111)": 0.526, "mean over all planes": 0.579}, "area_of_both_spins_per_A2": 23.6, "mean_speed_1e5_m_s": 8.93, "states_per_eV_and_atom": 0.286}, "HSE06": {"rho_lambda_1e-16_ohm_m2": {"along a": 15.0, "along c": 10.5, "mean": 13.1}, "ballistic_conductance_1e15_S_m2": {"(001)": 0.652, "(100)": 0.561, "(110)": 0.49, "(101)": 0.551, "(111)": 0.513, "mean over all planes": 0.571}, "area_of_both_spins_per_A2": 23.3, "mean_speed_1e5_m_s": 9.76, "states_per_eV_and_atom": 0.261}}, "mean_rho_lambda": {"range_across_methods_as_percent_of_their_mean": 4.3, "over_copper's_in_the_same_functional": {"r²SCAN": 2.0, "PBEsol": 2.0, "RPBE": 1.95, "r²SCAN with spin–orbit coupling": 2.01, "LAK": 2.01, "TASK": 1.97, "HSE06": 1.99}}, "sheets_in_r²SCAN_at_0_K_with_at_least_1_percent_of_the_area": [{"copies": 1, "form": "open", "percent_of_the_area": 77.0, "mean_speed_1e5_m_s": 8.58}, {"copies": 1, "form": "open", "percent_of_the_area": 20.0, "mean_speed_1e5_m_s": 7.52}, {"copies": 2, "form": "closed, around holes", "percent_of_the_area": 3.0, "mean_speed_1e5_m_s": 6.34}], "percent_of_the_projected_states_within_0.1_eV_of_the_Fermi_level_in_r²SCAN": {"Mg s": 23, "Mg p": 27, "Mg d": 1, "Rh s": 8, "Rh p": 12, "Rh d": 30}, "run_times": ["r²SCAN relaxation of the crystal, with a search for lower electronic states, in the DFT code (3 atoms): 367 s on 32 vCPUs (Intel Xeon).", "PBEsol relaxation of the crystal, with a search for lower electronic states, in the DFT code (3 atoms): 101 s on 32 vCPUs (AMD EPYC).", "RPBE relaxation of the crystal, with a search for lower electronic states, in the DFT code (3 atoms): 103 s on 32 vCPUs (AMD EPYC).", "r²SCAN Fermi surface, in the DFT code (3 atoms): 26 s on 16 vCPUs (Intel Xeon 6975P-C).", "PBEsol Fermi surface, in the DFT code (3 atoms): 13 s on 16 vCPUs (Intel Xeon 6975P-C).", "RPBE Fermi surface, in the DFT code (3 atoms): 16 s on 16 vCPUs (Intel Xeon 6975P-C).", "r²SCAN with spin–orbit coupling Fermi surface, in the DFT code (3 atoms): 44 s on 16 vCPUs (Intel Xeon 6975P-C).", "LAK Fermi surface, in the DFT code (3 atoms): 24 s on 16 vCPUs (AMD EPYC 9755).", "TASK Fermi surface, in the DFT code (3 atoms): 25 s on 16 vCPUs (Intel Xeon 6975P-C).", "HSE06 Fermi surface, in the DFT code (3 atoms): 33 s on 16 vCPUs (Intel Xeon 6975P-C)."]}